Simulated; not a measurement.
{"material": "Fd-3m Fe₃O₄(100) on Fm-3m GeTe(100)", "family": "metals on semiconductors and insulators", "design": {"substrate": "GeTe Fm-3m", "film": "Fe3O4", "fit": 1}, "method": "One abrupt interface between two stoichiometric slabs in vacuum, at 0 K, with the film strained to the substrate. Indices are on the axes of each space group's standard setting. Each crystal was relaxed beforehand in r²SCAN+rVV10 in VASP. The learned potential PET-MAD ranked its faces and endings, and with D3 chose the arrangement, and but for magnetic metals and some other magnets set the film's thinning and inner displacements and each slab's far face, which DFT holds as they are. r²SCAN+rVV10 in our DFT code (PAW, 480 eV, dipole correction) relaxed up to 6 Å on each side of the interface, and the same atoms of each slab alone, for up to three pairs of endings. The values are those of the pair with the highest work of separation less the cost of its two cuts, which is the potential's less what the bare slabs gain in DFT. Band edges are those of the unstrained bulk crystals in HSE06, plus any spin–orbit shift from r²SCAN in VASP, lined up by the atoms' potentials in each slab's middle, and followed to the interface along any field there.", "check_against_measurements": {"summary": "The barriers were compared with published measurements on 249 pairs, whatever face was measured and with a pair's two barriers related by its measured gap, and were 0.45 eV off for electrons and 0.53 for holes (root mean square), with the largest misses on wide gaps. Their differences between two substrates under one metal beat predicting none, though for electrons only narrowly without the gaps of over 5 eV, but those between two metals on one substrate didn't: they were 0.44 eV off against 0.38, though 70% of those measured at 0.2 eV or more had the right sign. The works were compared with those of 62 pairs, mostly from liquid drops on ceramics or glass and then raised by 28% (the median by which the solid metals' calculated surface energies exceed their liquids' measured surface tensions), and were 0.76 J/m² too high on average, most of all on nitrides, SiC and diamond, and their differences were worse than predicting none (1.04 against 0.54 J/m²). The dipole is unchecked. Where two metals' barriers were calculated to differ by 0.65 eV or more, the measured difference was typically a third of that, so a ranking of metals is the calculation's, and may not hold in real contacts. The 25 electron barriers that were calculated at 0.6 eV or less, with 1.5 eV or more for holes, were 0.5 eV too low on average. About a fifth of the library was added after this comparison: most of its magnets, ordered alloys and semimetals, every crystal of over 24 atoms, and those with Pr, Nd or a noble gas. Eleven electron barriers with those metals, seven of them Cr's, were then 0.77 eV off, or 0.43 without Cr on BN, which was 2.2 eV too low. Three more were stopped unfinished.", "properties": {"electron barrier": {"bar": "missed, with an error in a change of substrate of 0.63 eV, against a bar of 0.40 and 1.31 for predicting no change", "least_change_taken_as_resolved": "0.65 eV"}, "hole barrier": {"bar": "missed, with an error in a change of substrate of 0.80 eV, against a bar of 0.40 and 1.71 for predicting no change", "least_change_taken_as_resolved": "0.8 eV"}}, "failed": {"a barrier's change between two metals on one substrate": "an error of 0.44 eV, against a bar of 0.40 and 0.38 for predicting no change", "work of separation": "an error in a change of 1.04 J/m², against a bar of 0.45 and 0.54 for predicting no change"}}, "known_limit": "Against measurements of liquid metals on crystals with a gap, this method's works of separation did worse than predicting no change. They are those of ideal, clean faces, and can be many times the measured ones, above all on diamond, SiC and nitrides. Our DFT code often warns that a k-mesh, which is shifted off Γ, lacks the crystal's symmetry. For 107 bulk crystals with that warning, the HSE06 gaps were within 0.1 eV of VASP's. Its effect on the slabs is untested.", "warnings": ["Spin–orbit coupling may close or invert GeTe's gap, which these edges don't allow for, so they may be out by a few tenths of an eV.", "r²SCAN often makes a magnetic metal's moments too large, as it may Fe₃O₄'s.", "Nothing tests how far the two crystals would react in time, or whether this interface could be grown. Other faces, endings or oxygen contents can give very different values."], "caution": "Some of these results are doubtful; see the notes after them.", "substrate": {"formula": "GeTe", "space_group": "Fm-3m", "lattice_lengths_A": [5.945, 5.945, 5.945], "face": "(100)", "cells_in_the_ending": 1, "outer_planes_before_relaxing": "GeTe, GeTe at 3.0 Å", "on_the_relaxed_bare_face": "each element's outermost atom lies at a depth of 0.0 Å for Te and 0.2 Å for Ge", "hse06_gap_eV": 0.28, "r2scan_rvv10_gap_without_spin_orbit_coupling_eV": 0.12, "spin_orbit_coupling_included": true, "bare_ionisation_energy_eV": 4.3, "bare_electron_affinity_eV": 4.02}, "film": {"formula": "Fe3O4", "space_group": "Fd-3m", "lattice_lengths_A": [8.33, 8.33, 8.33], "face": "(100)", "cells_in_the_ending": 1, "outer_planes_before_relaxing": "Fe, Fe₂O₄ at 1.0 Å, Fe at 2.1 Å", "on_the_relaxed_bare_face": "each element's outermost atom lies at a depth of 0.0 Å for Fe and 0.1 Å for O", "note": "The lattice lengths are the unstrained crystal's, and the bare levels the strained film's.", "bare_work_function_eV": 3.81}, "fit": "1 cell of Fe₃O₄(100) on 2 of GeTe(100), with [01-1] along [001], in 35.3 Å² and 74 atoms; the film is strained by +0.9% and +0.9% in the plane and −1.0% along its normal", "values": {"electron_barrier_eV": 0.17, "hole_barrier_eV": 0.11, "work_of_separation_J_per_m2": 1.05, "shortest_distance_across_A": 2.53, "interface_dipole_eV": -0.38}, "standard_errors": {"electron_barrier_eV": 0.2, "hole_barrier_eV": 0.2, "interface_dipole_eV": 0.2}, "definitions": {"electron_barrier_eV": "The substrate's conduction edge less the Fermi level.", "hole_barrier_eV": "The Fermi level less the substrate's valence edge.", "work_of_separation_J_per_m2": "The energy to part the interface into two relaxed slabs, with the film still strained.", "shortest_distance_across_A": "The shortest distance between an atom of the substrate and one of the film.", "interface_dipole_eV": "How far joining raises the film's levels against the substrate's, from where a common vacuum level puts them.", "standard_errors": "Rough allowances for tied endings, a field in a slab, charge in r²SCAN's bands or a semimetal's gap on the k-mesh. They aren't statistical, and leave out the method's own error."}, "search": ["the learned potential PET-MAD, with D3's dispersion, relaxed 32 placings of 2 pairs of endings, and has a work of separation of 2.16 J/m² for this one", "GeTe ends, before relaxing and in one cell of its face, in GeTe, GeTe at 3.0 Å", "Fe₃O₄ ends, before relaxing and in one cell of its face, in Fe, Fe₂O₄ at 1.0 Å, Fe at 2.1 Å", "the potential has no spin, and was given V in place of Fe", "in the search, magnetic Fe₃O₄ kept its bulk's structure throughout"], "other_endings": ["in the same DFT with Fe₃O₄ ending in Fe₂O₄, Fe at 1.1 Å, Fe₂O₄ at 2.1 Å, which ranks 0.68 J/m² behind: electron barrier 0.20 eV, hole barrier 0.09 eV, dipole +0.65 eV and work of separation 0.61 J/m², with a bare work function of 4.87 eV for Fe₃O₄ and Fe–Ge nearest across (its joined cell's furthest atom, of Ge, moved 0.37 Å; less sure, for charge in r²SCAN's own bands)"], "bonding": "shortest distance across 2.53 Å (Fe–Ge, the film's atom first); contacts within 1.17 times their covalent radii and 0.7 Å of both atoms' shortest: Fe–Ge 5.7 per nm² at 2.53–2.70 Å, Fe–Te 5.7 per nm² at 2.66–3.03 Å", "magnetism": ["bulk Fe₃O₄ is ferrimagnetic, with 3.8 µB on Fe (opposed) and 3.8 µB on Fe and 4.0 µB for each formula unit, which came lowest from 7 collinear starts in VASP's r²SCAN before it was relaxed, by 116 meV for each magnetic atom; longer and non-collinear orders weren't tried, and the real crystal's may differ", "in our DFT code's spheres, which differ from VASP's, its magnetic atoms nearest the interface have 3.0 to 3.5 µB on Fe, against 2.9 to 3.5 µB on Fe at the bare face; inside the slab they have 3.5 µB on Fe", "with spins started as in the bulk, the joined cell has 26.3 µB, and its parts 26.0"], "moments_of_the_structures_atoms_bohr_magnetons": [-0.0, -0.0, -0.0, -0.0, -0.0, -0.0, -0.0, -0.0, -0.0, -0.01, 0.01, -0.0, -0.01, -0.01, 0.03, -0.03, -0.0, -0.0, -0.0, -0.0, -0.0, -0.0, -0.0, -0.0, -0.0, -0.0, -0.02, -0.0, 0.01, -0.01, -0.12, 0.0, 0.06, 0.06, 3.79, 3.79, 0.48, 0.48, -3.55, 0.12, 0.12, 3.73, 3.73, 0.13, 0.13, -3.54, 0.08, 0.08, 3.65, 3.65, 0.08, 0.06, -3.52, 0.07, 0.07, 3.57, 3.63, 0.06, 0.07, -3.53, 0.09, 0.07, 3.55, 3.56, 0.07, 0.07, -3.51, 0.08, 0.08, 3.53, 3.44, 0.04, 0.06, -2.98], "structure": {"cell_A": [[4.204, 4.204, 0.0], [-4.204, 4.204, 0.0], [0.0, 0.0, 48.0]], "symbols": "Ge Te Ge Te Ge Te Ge Te Ge Te Ge Te Ge Te Ge Te Ge Te Ge Te Ge Te Ge Te Ge Te Ge Te Ge Te Ge Te O O Fe Fe O O Fe O O Fe Fe O O Fe O O Fe Fe O O Fe O O Fe Fe O O Fe O O Fe Fe O O Fe O O Fe Fe O O Fe", "substrate_atoms": 32, "positions_from_the_learned_potential_A": [[2.1, 2.27, 7.17], [0.0, 8.29, 7.0], [-0.0, 0.09, 9.83], [-2.1, 6.2, 9.95], [2.1, 2.1, 12.98], [0.0, 0.0, 12.98], [0.0, 0.0, 15.95], [2.1, 2.1, 15.95], [2.1, 2.1, 18.92], [0.0, 0.0, 18.92], [0.0, 0.0, 21.89], [2.1, 2.1, 21.89], [2.08, 2.23, 24.77], [-0.0, 8.33, 24.95], [0.05, 0.19, 27.8], [-2.12, 6.15, 27.7], [-2.1, 2.27, 7.17], [0.0, 4.08, 7.0], [-0.0, 4.3, 9.83], [2.1, 6.2, 9.95], [2.1, 6.31, 12.98], [0.0, 4.2, 12.98], [-0.0, 4.2, 15.95], [2.1, 6.31, 15.95], [2.1, 6.31, 18.92], [-0.0, 4.2, 18.92], [-0.0, 4.2, 21.89], [2.1, 6.31, 21.89], [-2.06, 2.23, 24.76], [0.0, 4.13, 24.85], [0.0, 4.28, 28.0], [2.07, 6.21, 27.85], [-4.18, 4.2, 41.0], [-2.0, 6.38, 41.0], [2.16, 4.24, 40.96], [0.06, 6.34, 40.96], [0.1, 4.28, 40.92], [-2.08, 2.09, 40.92], [-3.09, 5.29, 39.93], [0.1, 6.3, 38.94], [2.12, 4.28, 38.94], [-2.04, 2.13, 38.9], [0.06, 4.24, 38.9], [0.02, 2.17, 38.86], [-2.0, 4.2, 38.86], [-0.99, 7.39, 37.87], [0.02, 4.2, 36.88], [-2.0, 2.17, 36.88], [-2.04, 4.24, 36.84], [0.06, 2.13, 36.84], [-4.1, 4.28, 36.8], [-2.08, 6.3, 36.8], [1.11, 5.29, 35.81], [0.1, 2.09, 34.82], [-2.08, 4.28, 34.82], [-2.04, 6.34, 34.78], [-4.14, 4.24, 34.78], [0.02, 6.38, 34.74], [2.2, 4.2, 34.74], [-0.99, 3.19, 33.75], [-4.18, 4.2, 32.76], [-2.0, 6.38, 32.76], [2.16, 4.24, 32.72], [0.06, 6.34, 32.72], [0.1, 4.28, 32.68], [-2.08, 2.09, 32.68], [-3.09, 5.29, 31.69], [0.1, 6.3, 30.69], [2.12, 4.28, 30.69], [-2.04, 2.13, 30.66], [0.06, 4.24, 30.66], [0.02, 2.17, 30.62], [-2.0, 4.2, 30.62], [-0.99, 7.39, 29.62]], "relaxed_positions_A": [[2.1, 2.27, 7.17], [0.0, 8.29, 7.0], [-0.0, 0.09, 9.83], [-2.1, 6.2, 9.95], [2.1, 2.1, 12.98], [0.0, 0.0, 12.98], [0.0, 0.0, 15.95], [2.1, 2.1, 15.95], [2.1, 2.1, 18.92], [0.0, 0.0, 18.92], [0.0, 0.0, 21.89], [2.1, 2.1, 21.89], [2.12, 2.28, 24.86], [-0.01, 8.37, 25.0], [0.01, 0.35, 27.84], [-2.11, 6.26, 27.76], [-2.1, 2.27, 7.17], [0.0, 4.08, 7.0], [-0.0, 4.3, 9.83], [2.1, 6.2, 9.95], [2.1, 6.31, 12.98], [0.0, 4.2, 12.98], [0.0, 4.2, 15.95], [2.1, 6.31, 15.95], [2.1, 6.31, 18.92], [0.0, 4.2, 18.92], [0.0, 4.2, 21.89], [2.1, 6.31, 21.89], [-2.05, 2.28, 24.9], [0.0, 4.18, 24.86], [0.09, 4.43, 27.92], [2.11, 6.32, 27.78], [-4.07, 4.41, 41.02], [-1.89, 6.59, 41.02], [2.28, 4.45, 40.98], [0.17, 6.55, 40.98], [0.21, 4.49, 40.94], [-1.97, 2.31, 40.94], [-2.98, 5.5, 39.95], [0.21, 6.51, 38.96], [2.24, 4.49, 38.96], [-1.93, 2.35, 38.92], [0.17, 4.45, 38.92], [0.13, 2.39, 38.88], [-1.89, 4.41, 38.88], [-0.88, 7.6, 37.89], [0.13, 4.41, 36.89], [-1.89, 2.39, 36.89], [-1.93, 4.45, 36.86], [0.17, 2.35, 36.86], [-3.99, 4.49, 36.82], [-1.97, 6.51, 36.82], [1.22, 5.5, 35.82], [0.24, 2.28, 34.85], [-1.98, 4.47, 34.85], [-1.91, 6.57, 34.73], [-4.03, 4.42, 34.78], [0.11, 6.57, 34.77], [2.32, 4.4, 34.8], [-0.89, 3.36, 33.79], [-4.14, 4.3, 32.74], [-1.93, 6.48, 32.71], [2.22, 4.33, 32.77], [0.18, 6.46, 32.69], [0.23, 4.46, 32.76], [-1.98, 2.23, 32.79], [-3.04, 5.41, 31.61], [0.17, 6.33, 30.65], [2.08, 4.47, 30.68], [-2.01, 2.28, 30.79], [0.02, 4.26, 30.62], [0.02, 2.34, 30.68], [-1.92, 4.25, 30.69], [-0.98, 7.51, 29.81]], "largest_force_eV_per_A": 0.072}, "notes_on_the_results": {"warnings": ["The Fermi level has reached r²SCAN's own valence band, whose carriers hold it back, so the barriers are less sure. The edges are read just behind the relaxed atoms."]}, "run_times": ["structure search with the learned potential PET-MAD and D3 (74 atoms): 98 s on 16 vCPUs (AMD EPYC).", "r²SCAN+rVV10 potentials and edges of a bulk crystal in our DFT code (2 atoms): 3 s on 16 vCPUs (AMD EPYC).", "HSE06 band edges of a bulk crystal in our DFT code (2 atoms): 5 s on 16 vCPUs (AMD EPYC).", "r²SCAN+rVV10 relaxation of a slab in our DFT code, 6 runs (32 to 74 atoms): 64 to 3,143 s each on 16 vCPUs (Intel Xeon).", "r²SCAN+rVV10 single point of a slab in our DFT code, 2 runs (74 atoms): 244 to 299 s each on 60 vCPUs (Intel Xeon).", "r²SCAN+rVV10 single point of a slab in our DFT code, 3 runs (32 to 42 atoms): 64 to 169 s each on 16 vCPUs (Intel Xeon)."]}